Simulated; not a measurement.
{"formula": "P2TeO7", "space_group": "P-1", "property": "Bader charges", "method": {"name": "r²SCAN, with Bader's analysis of the density", "program": "our DFT code", "known_error": "In our tests on over 100 crystals, our DFT code's and VASP's mean charges of an element differed by 0.01 e in the median, and by about 0.3 e at most, in perchlorates, where our DFT code's match a calculation with all the electrons."}, "notes": ["Sites are numbered by element in the order of the structure's list, and are given only where an element's atoms differ by 0.05 e or more.", "A Bader charge is not an oxidation state: in a salt it's usually smaller, and in an alloy it also counts how the atoms share the space.", "Our own script averages the atoms' charges, and gives any maximum of the density on a bond between two like atoms of a non-metal or metalloid to those atoms.", "The values leave out spin–orbit coupling.", "The remaining notes are on the crystal's structure and ground state.", "The gap in r²SCAN is typically 20 to 30% too narrow, by our tests.", "With spin–orbit coupling a gap in r²SCAN is usually too narrow, so it needn't be nearer the real one than the gap without."], "caution": "The crystal's structure or ground state is in some doubt; see the notes after the results.", "values": {"mean_charges_e": {"P": 3.88, "Te": 2.68, "O": -1.49}, "charges_of_unlike_sites_e": {"O1": -1.52, "O2": -1.49, "O3": -1.47, "O4": -1.59, "O5": -1.44, "O6": -1.49, "O7": -1.46}, "mean_basin_volumes_Å3": {"P": 2.8, "Te": 16.2, "O": 15.6}}, "structure": {"cell": {"a": 4.981, "b": 6.706, "c": 8.3, "alpha": 79.11, "beta": 90.04, "gamma": 94.66}, "sites": [["P", "2i", 0.2577, 0.1721, 0.1196], ["P", "2i", 0.1944, 0.4915, 0.2999], ["Te", "2i", 0.2673, 0.1612, 0.7282], ["O", "2i", 0.0906, 0.3243, 0.4332], ["O", "2i", 0.04, 0.8917, 0.8764], ["O", "2i", -0.0105, 0.6368, 0.2163], ["O", "2i", 0.2996, 0.3997, 0.147], ["O", "2i", 0.3922, 0.1876, 0.9486], ["O", "2i", 0.412, 1.038, 0.2496], ["O", "2i", 0.4466, 0.6158, 0.3477]], "relaxed_in": "r²SCAN", "starting_structure": "a guess, made by putting other elements into another crystal's structure, and relaxing or resizing it with learned potentials"}, "ground_state": {"method": "r²SCAN", "program": "our DFT code", "energy_above_hull_meV_per_atom": 0, "magnetic_order": "none"}, "notes_on_the_results": {"notes": ["The basins leave out 3% of the cell, where the density is under 0.001 electrons per bohr³.", "The remaining notes are on the crystal's structure and ground state.", "The crystal's relaxation moved far from the starting structure."]}, "run_times": {"this_property": ["Our DFT code, r²SCAN single point with Bader charges (20 atoms, 160 k-points): 19 s on 16 vCPUs (AMD EPYC)."]}}